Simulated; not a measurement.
{"series": "On chlorides, heavier halides and chlorinated surfaces, a metal atom takes 1 N₂H₄", "what_changes": "the surface", "about": "These values are gathered from the members' own records, and the series may have further members that aren't given here. A pair of members is compared in the methods that have both. The methods disagree on it if two put it in opposite orders, each by more than any stated margin, and it's otherwise too close to tell if one is within that margin. Signs are counted likewise. A percentage is null where the mean size is within the margin. Agreement between methods doesn't show that they're right.", "quantities": [{"quantity": "the energy to take up the last ligand, in eV"}, {"quantity": "the energy for the atom to leave with its ligands, in eV"}, {"quantity": "the energy of the whole removal from this site, in eV"}, {"quantity": "the energy of the whole removal from the bulk crystal, in eV", "methods_and_checks": ["A model of a step in thermal atomic layer etching. Materials and reagents are varied systematically, so this pair needn't be a known or workable etch. Each value is the energy of its equation's right side less the left, so a large positive one is a very unfavourable step. What isn't in square brackets is a gas. Each gas is the one written molecule, though some would condense or form dimers, as those of Al and Ga do strongly. Plane-wave PAW DFT, with no zero-point terms. Learned potentials proposed the structures, r²SCAN+rVV10 converged them, and any other method is a single point on those. RPBE has no dispersion term, so can put a state that dispersion binds, as it does a large adsorbed molecule, far too high. This sort of step hasn't been checked against measurements on surfaces. With two or more ligands on the atom, one search alone can miss a far lower form. "], "members": [{"member": "CoCl₂(10-14)", "note": "[Co's share of the crystal] + N₂H₄ → CoCl₂(N₂H₄). It doesn't depend on the face.", "r²SCAN+rVV10": 0.97, "HSE06-D3(BJ)": 1.08, "rev-vdW-DF2": 0.68, "RPBE": -0.14, "ωB97M-V": 1.13}, {"member": "CoCl₂(10-14) with one added CoCl₂ unit", "note": "[Co's share of the crystal] + N₂H₄ → CoCl₂(N₂H₄). It doesn't depend on the face.", "r²SCAN+rVV10": 0.97, "HSE06-D3(BJ)": 1.08, "rev-vdW-DF2": 0.68, "RPBE": -0.14, "ωB97M-V": 1.13}, {"member": "CuCl(110)", "note": "[Cu's share of the crystal] + N₂H₄ → CuCl(N₂H₄). It doesn't depend on the face. Its own record lists a doubt.", "r²SCAN+rVV10": 0.6, "HSE06-D3(BJ)": 0.81, "rev-vdW-DF2": 0.34, "RPBE": -0.25, "ωB97M-V": 0.62}, {"member": "CuCl₂(001)", "note": "[Cu's share of the crystal] + N₂H₄ → CuCl₂(N₂H₄). It doesn't depend on the face.", "HSE06-D3(BJ)": 0.64, "rev-vdW-DF2": 0.3, "RPBE": -0.45}, {"member": "LaCl₃(10-10)", "note": "[La's share of the crystal] + N₂H₄ → LaCl₃(N₂H₄). It doesn't depend on the face.", "r²SCAN+rVV10": 2.15, "HSE06-D3(BJ)": 2.37, "rev-vdW-DF2": 1.93, "RPBE": 0.59, "ωB97M-V": 2.49}, {"member": "MgCl₂(10-14)", "note": "[Mg's share of the crystal] + N₂H₄ → MgCl₂(N₂H₄). It doesn't depend on the face.", "r²SCAN+rVV10": 1.31, "HSE06-D3(BJ)": 1.43, "rev-vdW-DF2": 1.14, "RPBE": 0.46, "ωB97M-V": 1.36}, {"member": "MnCl₂(10-14)", "note": "[Mn's share of the crystal] + N₂H₄ → MnCl₂(N₂H₄). It doesn't depend on the face.", "r²SCAN+rVV10": 1.13, "HSE06-D3(BJ)": 1.28, "rev-vdW-DF2": 0.85, "RPBE": 0.07, "ωB97M-V": 1.3}, {"member": "NiCl₂(10-14)", "note": "[Ni's share of the crystal] + N₂H₄ → NiCl₂(N₂H₄). It doesn't depend on the face.", "r²SCAN+rVV10": 1.2, "HSE06-D3(BJ)": 1.26, "rev-vdW-DF2": 0.87, "RPBE": 0.01, "ωB97M-V": 1.32}, {"member": "α-PdCl₂(110)", "note": "[Pd's share of the crystal] + N₂H₄ → PdCl₂(N₂H₄). It doesn't depend on the face.", "r²SCAN+rVV10": 0.89, "HSE06-D3(BJ)": 1.04, "rev-vdW-DF2": 0.74, "RPBE": -0.08}, {"member": "δ-ZnCl₂(100)", "note": "[Zn's share of the crystal] + N₂H₄ → ZnCl₂(N₂H₄). It doesn't depend on the face.", "HSE06-D3(BJ)": 0.6, "rev-vdW-DF2": 0.39, "RPBE": -0.22, "ωB97M-V": 0.55}]}]}